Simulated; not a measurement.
{"material": "P-3m1 HfSe₂(0001) on P6₃/mmc BN(0001)", "family": "junctions of semiconductors and insulators", "design": {"substrate": "BN", "film": "HfSe2", "fit": 1}, "method": "One abrupt interface between two stoichiometric slabs in vacuum, at 0 K, with the film strained to the substrate. Indices are on the axes of each space group's standard setting. Each crystal was relaxed beforehand in r²SCAN+rVV10 in VASP. The learned potential PET-MAD ranked its faces and endings, and with D3 chose the arrangement, and but for magnetic metals and some other magnets set the film's thinning and inner displacements and each slab's far face, which DFT holds as they are. r²SCAN+rVV10 in our DFT code (PAW, 480 eV, dipole correction) relaxed up to 6 Å on each side of the interface, and the same atoms of each slab alone, for up to three pairs of endings. The values are those of the pair with the highest work of separation less the cost of its two cuts, which is the potential's less what the bare slabs gain in DFT. Band edges are those of the unstrained bulk crystals in HSE06, plus any spin–orbit shift from r²SCAN in VASP, lined up by the atoms' potentials in each slab's middle, and followed to the interface along any field there.", "check_against_measurements": {"summary": "The valence offsets were compared with published measurements on 103 pairs, whatever face was measured, and the conduction offsets on 40, many of them derived from measured gaps. They were 0.91 and 0.93 eV off (root mean square). Half of the valence offsets were within 0.38 eV, but 19 missed by over 1 eV, and the worst by 3.9 eV. Sorted afterwards, those with a face that is said to be made neutral by a partly filled plane, or with a warning of a field, did no better than predicting no change, and those with a gap of over 6 eV were about 1.2 eV off. The work and the dipole are unchecked. About a fifth of the library was added after this comparison: most of its magnets, ordered alloys and semimetals, every crystal of over 24 atoms, and those with Pr, Nd or a noble gas.", "properties": {"valence offset": {"bar": "missed, with a mean error in a change of 0.92 eV, against a bar of 0.35 and 1.76 for predicting no change", "least_change_taken_as_resolved": "0.95 eV"}, "conduction offset": {"bar": "missed, with a mean error in a change of 0.70 eV, against a bar of 0.35 and 1.42 for predicting no change", "least_change_taken_as_resolved": "0.95 eV"}}}, "warnings": ["Nothing tests how far the two crystals would react in time, or whether this interface could be grown. Other faces, endings or oxygen contents can give very different values."], "substrate": {"formula": "BN", "space_group": "P6_3/mmc", "lattice_lengths_A": [2.502, 2.502, 6.471], "face": "(0001)", "cells_in_the_ending": 1, "outer_planes_before_relaxing": "BN, BN at 3.2 Å", "on_the_relaxed_bare_face": "each element's outermost atom lies at a depth of 0.0 Å for B and 0.0 Å for N", "hse06_gap_eV": 5.52, "r2scan_rvv10_gap_without_spin_orbit_coupling_eV": 4.72, "spin_orbit_coupling_included": false, "bare_ionisation_energy_eV": 6.58, "bare_electron_affinity_eV": 1.07}, "film": {"formula": "HfSe2", "space_group": "P-3m1", "lattice_lengths_A": [3.755, 3.755, 6.19], "face": "(0001)", "cells_in_the_ending": 1, "outer_planes_before_relaxing": "Se, Hf at 1.6 Å", "on_the_relaxed_bare_face": "each element's outermost atom lies at a depth of 0.0 Å for Se and 1.6 Å for Hf", "note": "The lattice lengths are the unstrained crystal's, and the bare levels the strained film's.", "hse06_gap_eV": 1.0, "r2scan_rvv10_gap_without_spin_orbit_coupling_eV": 0.78, "spin_orbit_coupling_included": true, "bare_ionisation_energy_eV": 5.87, "bare_electron_affinity_eV": 4.87}, "fit": "4 cells of HfSe₂(0001) on 9 of BN(0001), with [1-210] along [11-20], in 48.8 Å² and 156 atoms; the film is strained by +0.0% and +0.0% in the plane and +0.4% along its normal", "values": {"valence_offset_eV": 0.95, "conduction_offset_eV": -3.57, "work_of_separation_J_per_m2": 0.31, "shortest_distance_across_A": 3.41, "interface_dipole_eV": 0.24, "alignment": "straddling (type I), with the lower conduction edge in HfSe₂ and the higher valence edge in HfSe₂"}, "standard_errors": {}, "definitions": {"valence_offset_eV": "The film's valence edge less the substrate's.", "conduction_offset_eV": "The film's conduction edge less the substrate's.", "work_of_separation_J_per_m2": "The energy to part the interface into two relaxed slabs, with the film still strained.", "shortest_distance_across_A": "The shortest distance between an atom of the substrate and one of the film.", "interface_dipole_eV": "How far joining raises the film's levels against the substrate's, from where a common vacuum level puts them."}, "search": ["the learned potential PET-MAD, with D3's dispersion, relaxed 32 placings, and has a work of separation of 0.40 J/m² for this one", "BN ends, before relaxing and in one cell of its face, in BN, BN at 3.2 Å", "HfSe₂ ends, before relaxing and in one cell of its face, in Se, Hf at 1.6 Å"], "other_endings": [], "bonding": "shortest distance across 3.41 Å (Se–B, the film's atom first); contacts within 1.17 times their covalent radii and 0.7 Å of both atoms' shortest: none", "structure": {"cell_A": [[7.507, 0.0, 0.0], [-3.753, 6.501, 0.0], [0.0, 0.0, 56.0]], "symbols": "B N B N B N B N B N B N B N B N B N B N B N B N B N B N B N B N B N B N B N B N B N B N B N B N B N B N B N B N B N B N B N B N B N B N B N B N B N B N B N B N B N B N B N B N B N B N B N B N B N B N B N B N B N B N Se Hf Se Se Hf Se Se Hf Se Se Hf Se Se Hf Se Se Hf Se Se Hf Se Se Hf Se Se Hf Se Se Hf Se Se Hf Se Se Hf Se Se Hf Se Se Hf Se Se Hf Se Se Hf Se", "substrate_atoms": 108, "positions_from_the_learned_potential_A": [[0.02, 1.44, 7.16], [1.27, 0.72, 7.16], [1.24, 0.71, 10.49], [-0.01, 1.44, 10.49], [0.0, 1.44, 13.85], [1.25, 0.72, 13.85], [1.25, 0.72, 17.09], [0.0, 1.44, 17.09], [0.01, 1.46, 20.45], [1.26, 0.74, 20.45], [1.25, 0.75, 23.78], [-0.0, 1.48, 23.77], [-1.23, 3.61, 7.16], [0.02, 2.89, 7.16], [-0.01, 2.88, 10.49], [-1.26, 3.6, 10.49], [-1.25, 3.61, 13.85], [0.0, 2.89, 13.85], [0.0, 2.89, 17.09], [-1.25, 3.61, 17.09], [-1.24, 3.63, 20.45], [0.01, 2.9, 20.45], [-0.0, 2.92, 23.77], [-1.25, 3.64, 23.73], [-2.49, 5.78, 7.16], [-1.23, 5.06, 7.16], [-1.26, 5.05, 10.49], [-2.51, 5.77, 10.49], [-2.5, 5.78, 13.85], [-1.25, 5.06, 13.85], [-1.25, 5.06, 17.09], [-2.5, 5.78, 17.09], [-2.49, 5.79, 20.45], [-1.24, 5.07, 20.45], [-1.25, 5.09, 23.75], [-2.5, 5.81, 23.75], [2.52, 1.44, 7.16], [3.77, 0.72, 7.16], [3.74, 0.71, 10.49], [2.49, 1.44, 10.49], [2.5, 1.44, 13.85], [3.75, 0.72, 13.85], [3.75, 0.72, 17.09], [2.5, 1.44, 17.09], [2.51, 1.46, 20.45], [3.76, 0.74, 20.45], [3.75, 0.75, 23.78], [2.5, 1.48, 23.78], [1.27, 3.61, 7.16], [2.52, 2.89, 7.16], [2.49, 2.88, 10.49], [1.24, 3.6, 10.49], [1.25, 3.61, 13.85], [2.5, 2.89, 13.85], [2.5, 2.89, 17.09], [1.25, 3.61, 17.09], [1.26, 3.63, 20.45], [2.51, 2.9, 20.45], [2.5, 2.92, 23.78], [1.25, 3.64, 23.77], [0.02, 5.78, 7.16], [1.27, 5.06, 7.16], [1.24, 5.05, 10.49], [-0.01, 5.77, 10.49], [0.0, 5.78, 13.85], [1.25, 5.06, 13.85], [1.25, 5.06, 17.09], [0.0, 5.78, 17.09], [0.01, 5.79, 20.45], [1.26, 5.07, 20.45], [1.25, 5.09, 23.78], [-0.0, 5.81, 23.77], [5.02, 1.44, 7.16], [6.27, 0.72, 7.16], [6.25, 0.71, 10.49], [4.99, 1.44, 10.49], [5.0, 1.44, 13.85], [6.26, 0.72, 13.85], [6.26, 0.72, 17.09], [5.0, 1.44, 17.09], [5.01, 1.46, 20.45], [6.26, 0.74, 20.45], [6.25, 0.75, 23.78], [5.0, 1.48, 23.76], [3.77, 3.61, 7.16], [5.02, 2.89, 7.16], [5.0, 2.88, 10.49], [3.74, 3.6, 10.49], [3.75, 3.61, 13.85], [5.0, 2.89, 13.85], [5.0, 2.89, 17.09], [3.75, 3.61, 17.09], [3.76, 3.63, 20.45], [5.01, 2.9, 20.45], [5.0, 2.92, 23.75], [3.75, 3.64, 23.75], [2.52, 5.78, 7.16], [3.77, 5.06, 7.16], [3.74, 5.05, 10.49], [2.49, 5.77, 10.49], [2.5, 5.78, 13.85], [3.75, 5.06, 13.85], [3.75, 5.06, 17.09], [2.5, 5.78, 17.09], [2.51, 5.79, 20.45], [3.76, 5.07, 20.45], [3.75, 5.09, 23.77], [2.5, 5.81, 23.78], [2.82, 1.32, 48.84], [0.95, 2.39, 47.28], [2.82, 3.48, 45.73], [2.82, 1.32, 42.61], [0.94, 2.4, 41.06], [2.82, 3.49, 39.5], [2.82, 1.32, 36.4], [0.94, 2.4, 34.84], [2.82, 3.49, 33.28], [2.82, 1.32, 30.18], [0.94, 2.4, 28.64], [2.81, 3.48, 27.07], [4.7, 4.57, 48.84], [2.82, 5.64, 47.28], [0.94, 0.23, 45.73], [4.7, 4.57, 42.61], [2.82, 5.65, 41.06], [0.94, 0.24, 39.5], [4.7, 4.57, 36.4], [2.82, 5.65, 34.84], [0.94, 0.24, 33.28], [4.69, 4.57, 30.18], [2.81, 5.65, 28.63], [0.94, 0.23, 27.07], [6.57, 1.32, 48.84], [4.7, 2.39, 47.28], [-0.94, 3.48, 45.73], [6.57, 1.32, 42.61], [4.7, 2.4, 41.06], [-0.93, 3.49, 39.5], [6.57, 1.32, 36.4], [4.7, 2.4, 34.84], [-0.93, 3.49, 33.28], [6.57, 1.32, 30.18], [4.69, 2.4, 28.63], [-0.94, 3.48, 27.07], [0.94, 4.57, 48.84], [-0.93, 5.64, 47.28], [4.69, 0.23, 45.73], [0.94, 4.57, 42.61], [-0.93, 5.65, 41.06], [4.7, 0.24, 39.5], [0.94, 4.57, 36.4], [-0.93, 5.65, 34.84], [4.7, 0.24, 33.28], [0.94, 4.57, 30.18], [-0.94, 5.65, 28.63], [4.69, 0.23, 27.06]], "relaxed_positions_A": [[0.02, 1.44, 7.16], [1.27, 0.72, 7.16], [1.24, 0.71, 10.49], [-0.01, 1.44, 10.49], [0.0, 1.44, 13.85], [1.25, 0.72, 13.85], [1.25, 0.72, 17.09], [0.0, 1.44, 17.09], [0.01, 1.46, 20.43], [1.26, 0.74, 20.43], [1.25, 0.75, 23.74], [0.0, 1.47, 23.74], [-1.23, 3.61, 7.16], [0.02, 2.89, 7.16], [-0.01, 2.88, 10.49], [-1.26, 3.6, 10.49], [-1.25, 3.61, 13.85], [0.0, 2.89, 13.85], [0.0, 2.89, 17.09], [-1.25, 3.61, 17.09], [-1.24, 3.63, 20.43], [0.01, 2.9, 20.43], [0.0, 2.92, 23.72], [-1.25, 3.64, 23.69], [-2.49, 5.78, 7.16], [-1.23, 5.06, 7.16], [-1.26, 5.05, 10.49], [-2.51, 5.77, 10.49], [-2.5, 5.78, 13.85], [-1.25, 5.06, 13.85], [-1.25, 5.06, 17.09], [-2.5, 5.78, 17.09], [-2.5, 5.79, 20.43], [-1.24, 5.07, 20.43], [-1.25, 5.08, 23.71], [-2.5, 5.81, 23.72], [2.52, 1.44, 7.16], [3.77, 0.72, 7.16], [3.74, 0.71, 10.49], [2.49, 1.44, 10.49], [2.5, 1.44, 13.85], [3.75, 0.72, 13.85], [3.75, 0.72, 17.09], [2.5, 1.44, 17.09], [2.51, 1.46, 20.43], [3.76, 0.74, 20.43], [3.76, 0.75, 23.74], [2.51, 1.47, 23.75], [1.27, 3.61, 7.16], [2.52, 2.89, 7.16], [2.49, 2.88, 10.49], [1.24, 3.6, 10.49], [1.25, 3.61, 13.85], [2.5, 2.89, 13.85], [2.5, 2.89, 17.09], [1.25, 3.61, 17.09], [1.26, 3.63, 20.43], [2.51, 2.9, 20.43], [2.51, 2.92, 23.74], [1.25, 3.64, 23.74], [0.02, 5.78, 7.16], [1.27, 5.06, 7.16], [1.24, 5.05, 10.49], [-0.01, 5.77, 10.49], [0.0, 5.78, 13.85], [1.25, 5.06, 13.85], [1.25, 5.06, 17.09], [0.0, 5.78, 17.09], [0.01, 5.79, 20.43], [1.26, 5.07, 20.43], [1.25, 5.08, 23.74], [0.0, 5.81, 23.73], [5.02, 1.44, 7.16], [6.27, 0.72, 7.16], [6.25, 0.71, 10.49], [4.99, 1.44, 10.49], [5.0, 1.44, 13.85], [6.26, 0.72, 13.85], [6.26, 0.72, 17.09], [5.0, 1.44, 17.09], [5.01, 1.46, 20.43], [6.26, 0.74, 20.43], [6.26, 0.75, 23.74], [5.01, 1.47, 23.73], [3.77, 3.61, 7.16], [5.02, 2.89, 7.16], [5.0, 2.88, 10.49], [3.74, 3.6, 10.49], [3.75, 3.61, 13.85], [5.0, 2.89, 13.85], [5.0, 2.89, 17.09], [3.75, 3.61, 17.09], [3.76, 3.63, 20.43], [5.01, 2.9, 20.43], [5.01, 2.92, 23.71], [3.76, 3.64, 23.72], [2.52, 5.78, 7.16], [3.77, 5.06, 7.16], [3.74, 5.05, 10.49], [2.49, 5.77, 10.49], [2.5, 5.78, 13.85], [3.75, 5.06, 13.85], [3.75, 5.06, 17.09], [2.5, 5.78, 17.09], [2.51, 5.79, 20.43], [3.76, 5.07, 20.43], [3.76, 5.08, 23.73], [2.51, 5.81, 23.75], [2.81, 1.32, 48.85], [0.94, 2.4, 47.3], [2.81, 3.49, 45.75], [2.81, 1.32, 42.63], [0.94, 2.41, 41.07], [2.81, 3.49, 39.52], [2.81, 1.32, 36.41], [0.94, 2.41, 34.86], [2.81, 3.49, 33.3], [2.81, 1.32, 30.2], [0.93, 2.4, 28.65], [2.81, 3.49, 27.09], [4.69, 4.57, 48.85], [2.82, 5.65, 47.3], [0.93, 0.23, 45.75], [4.69, 4.57, 42.63], [2.81, 5.66, 41.07], [0.94, 0.24, 39.52], [4.69, 4.57, 36.41], [2.81, 5.66, 34.86], [0.94, 0.24, 33.3], [4.69, 4.57, 30.2], [2.81, 5.65, 28.65], [0.93, 0.24, 27.09], [6.57, 1.32, 48.85], [4.69, 2.4, 47.3], [-0.94, 3.49, 45.75], [6.57, 1.32, 42.63], [4.69, 2.41, 41.07], [-0.94, 3.49, 39.52], [6.57, 1.32, 36.41], [4.69, 2.41, 34.86], [-0.94, 3.49, 33.3], [6.56, 1.32, 30.2], [4.69, 2.4, 28.65], [-0.95, 3.49, 27.09], [0.94, 4.57, 48.85], [-0.94, 5.65, 47.3], [4.69, 0.23, 45.75], [0.94, 4.57, 42.63], [-0.94, 5.66, 41.07], [4.69, 0.24, 39.52], [0.94, 4.57, 36.41], [-0.94, 5.66, 34.86], [4.69, 0.24, 33.3], [0.93, 4.57, 30.2], [-0.94, 5.65, 28.65], [4.69, 0.24, 27.09]], "largest_force_eV_per_A": 0.054}, "run_times": ["structure search with the learned potential PET-MAD and D3 (156 atoms): 417 s on 16 vCPUs (AMD EPYC).", "r²SCAN+rVV10 potentials and edges of a bulk crystal in our DFT code, 2 runs (3 to 4 atoms): 3 s each on 16 vCPUs (AMD EPYC).", "HSE06 band edges of a bulk crystal in our DFT code, 2 runs (3 to 4 atoms): 4 to 6 s each on 16 vCPUs (AMD EPYC).", "r²SCAN+rVV10 relaxation of a slab in our DFT code, 3 runs (48 to 156 atoms): 50 to 390 s each on 16 vCPUs (AMD EPYC, Intel Xeon).", "r²SCAN+rVV10 single point of a slab in our DFT code, 3 runs (48 to 156 atoms): 30 to 214 s each on 16 vCPUs (AMD EPYC)."]}